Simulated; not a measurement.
{"material": "Pm-3m TbHg(110) on Ima2 Ca₂Ga₂O₅(010)", "family": "metals on semiconductors and insulators", "design": {"substrate": "Ca2Ga2O5", "film": "TbHg", "fit": 1}, "method": "One abrupt interface between two stoichiometric slabs in vacuum, at 0 K, with the film strained to the substrate. Indices are on the axes of each space group's standard setting. Each crystal was relaxed beforehand in r²SCAN+rVV10 in VASP. The learned potential PET-MAD ranked its faces and endings, and with D3 chose the arrangement, and but for magnetic metals and some other magnets set the film's thinning and inner displacements and each slab's far face, which DFT holds as they are. r²SCAN+rVV10 in our DFT code (PAW, 480 eV, dipole correction) relaxed up to 6 Å on each side of the interface, and the same atoms of each slab alone, for up to three pairs of endings. The values are those of the pair with the highest work of separation less the cost of its two cuts, which is the potential's less what the bare slabs gain in DFT. Band edges are those of the unstrained bulk crystals in HSE06, plus any spin–orbit shift from r²SCAN in VASP, lined up by the atoms' potentials in each slab's middle, and followed to the interface along any field there.", "check_against_measurements": {"summary": "The barriers were compared with published measurements on 249 pairs, whatever face was measured and with a pair's two barriers related by its measured gap, and were 0.45 eV off for electrons and 0.53 for holes (root mean square), with the largest misses on wide gaps. Their differences between two substrates under one metal beat predicting none, though for electrons only narrowly without the gaps of over 5 eV, but those between two metals on one substrate didn't: they were 0.44 eV off against 0.38, though 70% of those measured at 0.2 eV or more had the right sign. The works were compared with those of 62 pairs, mostly from liquid drops on ceramics or glass and then raised by 28% (the median by which the solid metals' calculated surface energies exceed their liquids' measured surface tensions), and were 0.76 J/m² too high on average, most of all on nitrides, SiC and diamond, and their differences were worse than predicting none (1.04 against 0.54 J/m²). The dipole is unchecked. Where two metals' barriers were calculated to differ by 0.65 eV or more, the measured difference was typically a third of that, so a ranking of metals is the calculation's, and may not hold in real contacts. The 25 electron barriers that were calculated at 0.6 eV or less, with 1.5 eV or more for holes, were 0.5 eV too low on average. About a fifth of the library was added after this comparison: most of its magnets, ordered alloys and semimetals, every crystal of over 24 atoms, and those with Pr, Nd or a noble gas. Eleven electron barriers with those metals, seven of them Cr's, were then 0.77 eV off, or 0.43 without Cr on BN, which was 2.2 eV too low. Three more were stopped unfinished.", "properties": {"electron barrier": {"bar": "missed, with an error in a change of substrate of 0.63 eV, against a bar of 0.40 and 1.31 for predicting no change", "least_change_taken_as_resolved": "0.65 eV"}, "hole barrier": {"bar": "missed, with an error in a change of substrate of 0.80 eV, against a bar of 0.40 and 1.71 for predicting no change", "least_change_taken_as_resolved": "0.8 eV"}}, "failed": {"a barrier's change between two metals on one substrate": "an error of 0.44 eV, against a bar of 0.40 and 0.38 for predicting no change", "work of separation": "an error in a change of 1.04 J/m², against a bar of 0.45 and 0.54 for predicting no change"}}, "known_limit": "Against measurements of liquid metals on crystals with a gap, this method's works of separation did worse than predicting no change. They are those of ideal, clean faces, and can be many times the measured ones, above all on diamond, SiC and nitrides. Where our DFT code holds a lanthanide's 4f shell in the core, it uses pslibrary's PAW files with an added f projector. That projector was set by agreement with VASP, so a repeat in VASP isn't wholly independent. Our DFT code often warns that a k-mesh, which is shifted off Γ, lacks the crystal's symmetry. For 107 bulk crystals with that warning, the HSE06 gaps were within 0.1 eV of VASP's. Its effect on the slabs is untested.", "warnings": ["The 4f electrons of Tb are held in the core, as for a trivalent atom, by pslibrary's PAW files with an added f projector that was set by agreement with VASP.", "Nothing tests how far the two crystals would react in time, or whether this interface could be grown. Other faces, endings or oxygen contents can give very different values."], "caution": "Some of these results are doubtful; see the notes after them.", "substrate": {"formula": "Ca2Ga2O5", "space_group": "Ima2", "lattice_lengths_A": [14.574, 5.57, 5.346], "face": "(010)", "cells_in_the_ending": 1, "outer_planes_before_relaxing": "O₂, GaO₃ at 0.9 Å, Ca₄Ga₂ at 1.4 Å, GaO₃ at 1.8 Å (the cut goes through a plane of O₄, and leaves it partly filled, with O₂)", "on_the_relaxed_bare_face": "each element's outermost atom lies at a depth of 0.0 Å for O, 0.8 Å for Ga and 0.9 Å for Ca", "hse06_gap_eV": 4.0, "r2scan_rvv10_gap_without_spin_orbit_coupling_eV": 2.94, "spin_orbit_coupling_included": true, "bare_ionisation_energy_eV": 7.26, "bare_electron_affinity_eV": 3.26}, "film": {"formula": "TbHg", "space_group": "Pm-3m", "lattice_lengths_A": [3.695, 3.695, 3.695], "face": "(110)", "cells_in_the_ending": 1, "outer_planes_before_relaxing": "TbHg, TbHg at 2.6 Å", "on_the_relaxed_bare_face": "each element's outermost atom lies at a depth of 0.0 Å for Tb and 0.0 Å for Hg", "note": "The lattice lengths are the unstrained crystal's, and the bare levels the strained film's.", "bare_work_function_eV": 3.74}, "fit": "4 cells of TbHg(110) on 1 of Ca₂Ga₂O₅(010), with [1-10] along [001], in 77.9 Å² and 166 atoms; the film is strained by +2.3% and −1.4% in the plane and +0.2% along its normal", "values": {"electron_barrier_eV": 0.4, "hole_barrier_eV": 3.6, "work_of_separation_J_per_m2": 2.39, "shortest_distance_across_A": 2.21, "interface_dipole_eV": 0.08}, "standard_errors": {}, "definitions": {"electron_barrier_eV": "The substrate's conduction edge less the Fermi level.", "hole_barrier_eV": "The Fermi level less the substrate's valence edge.", "work_of_separation_J_per_m2": "The energy to part the interface into two relaxed slabs, with the film still strained.", "shortest_distance_across_A": "The shortest distance between an atom of the substrate and one of the film.", "interface_dipole_eV": "How far joining raises the film's levels against the substrate's, from where a common vacuum level puts them."}, "search": ["the learned potential PET-MAD, with D3's dispersion, relaxed 30 placings of 3 pairs of endings, and has a work of separation of 2.32 J/m² for this one", "Ca₂Ga₂O₅ ends, before relaxing and in one cell of its face, in O₂, GaO₃ at 0.9 Å, Ca₄Ga₂ at 1.4 Å, GaO₃ at 1.8 Å (the cut goes through a plane of O₄, and leaves it partly filled, with O₂)", "TbHg ends, before relaxing and in one cell of its face, in TbHg, TbHg at 2.6 Å", "the potential has no spin, and was given Y in place of Tb"], "other_endings": ["in the same DFT with Ca₂Ga₂O₅ ending in O₂, GaO₃ at 1.0 Å, Ca₄Ga₂ at 1.4 Å, GaO₃ at 1.9 Å (the cut goes through a plane of O₄, and leaves it partly filled, with O₂), which ranks 0.11 J/m² behind: electron barrier 0.42 eV, hole barrier 3.58 eV, dipole −0.06 eV and work of separation 2.32 J/m², with a bare ionisation energy of 7.38 eV for Ca₂Ga₂O₅ and Tb–O nearest across (its joined cell's furthest atom, of O, moved 0.41 Å)", "in the same DFT with Ca₂Ga₂O₅ ending in O₂, GaO₃ at 1.0 Å, Ca₄Ga₂ at 1.4 Å, GaO₃ at 1.9 Å (the cut goes through a plane of O₄, and leaves it partly filled, with O₂), which ranks 0.21 J/m² behind: electron barrier 0.28 eV, hole barrier 3.72 eV, dipole +0.20 eV and work of separation 2.18 J/m², with a bare ionisation energy of 7.27 eV for Ca₂Ga₂O₅ and Tb–O nearest across (its joined cell's furthest atom, of O, moved 0.51 Å; less sure, for charge in r²SCAN's own bands)"], "bonding": "shortest distance across 2.21 Å (Tb–O, the film's atom first); contacts within 1.17 times their covalent radii and 0.7 Å of both atoms' shortest: Tb–O 10.3 per nm² at 2.21–2.34 Å, Hg–Ga 1.3 per nm² at 2.84 Å, Hg–Ca 2.6 per nm² at 3.50 Å", "structure": {"cell_A": [[5.346, 0.0, 0.0], [0.0, 14.574, 0.0], [0.0, 0.0, 44.8]], "symbols": "O O O O O Ga Ca Ca Ga Ga Ca Ca Ga O O O O O O O O O O Ga Ca Ca Ga Ga Ca Ca Ga O O O O O O O O O O Ga Ca Ca Ga Ga Ca Ca Ga O O O O O O O O O O Ga Ca Ca Ga Ga Ca Ca Ga O O O O O O O O O O Ga Ca Ca Ga Ga Ca Ca Ga O O O O O O O O O O Ga Ca Ca Ga Ga Ca Ca Ga O O O O O O O O O O Ga Ca Ca Ga Ga Ca Ca Ga O O O O O Tb Hg Tb Hg Tb Hg Tb Hg Tb Hg Tb Hg Tb Hg Tb Hg Tb Hg Tb Hg Tb Hg Tb Hg Tb Hg Tb Hg Tb Hg Tb Hg Tb Hg Tb Hg Tb Hg Tb Hg", "substrate_atoms": 126, "positions_from_the_learned_potential_A": [[1.13, 7.36, 6.91], [1.13, 14.51, 6.91], [0.63, 10.93, 7.31], [3.07, 2.04, 7.54], [3.06, 5.25, 7.54], [2.34, 10.93, 7.73], [5.34, 1.58, 7.84], [5.33, 5.7, 7.84], [2.55, 0.2, 8.02], [2.55, 7.09, 8.02], [5.32, 12.91, 8.03], [5.32, 8.95, 8.03], [2.59, 3.65, 8.27], [3.02, 12.51, 8.23], [3.02, 9.34, 8.23], [0.71, 3.65, 8.62], [1.47, 6.97, 9.55], [1.47, 0.32, 9.55], [4.1, 0.16, 9.23], [4.1, 7.12, 9.23], [3.33, 3.64, 10.01], [0.27, 9.34, 10.34], [0.26, 12.52, 10.34], [5.2, 3.64, 10.33], [2.7, 8.83, 10.54], [2.71, 13.03, 10.54], [0.07, 7.3, 10.75], [0.07, 14.56, 10.75], [2.73, 5.68, 10.94], [2.73, 1.61, 10.94], [5.19, 10.93, 11.13], [0.16, 5.22, 11.16], [0.16, 2.06, 11.16], [3.31, 10.93, 11.43], [4.08, 14.36, 12.12], [4.08, 7.5, 12.12], [1.4, 7.5, 12.17], [1.4, 14.36, 12.17], [0.63, 10.93, 12.85], [2.92, 2.05, 13.14], [2.92, 5.24, 13.14], [2.5, 10.93, 13.15], [0.02, 1.56, 13.39], [0.02, 5.73, 13.39], [2.75, 0.0, 13.54], [2.75, 7.29, 13.54], [0.02, 13.01, 13.68], [0.02, 8.85, 13.68], [2.5, 3.64, 13.93], [2.92, 12.52, 13.93], [2.92, 9.34, 13.93], [0.63, 3.64, 14.22], [1.4, 7.07, 14.9], [1.4, 0.21, 14.9], [4.08, 0.21, 14.96], [4.08, 7.07, 14.96], [3.3, 3.64, 15.63], [0.25, 9.34, 15.93], [0.25, 12.52, 15.93], [5.18, 3.64, 15.93], [2.69, 8.85, 16.17], [2.69, 13.01, 16.17], [0.08, 7.29, 16.32], [0.08, 0.0, 16.32], [2.69, 5.73, 16.47], [2.69, 1.56, 16.47], [5.18, 10.93, 16.71], [0.25, 5.24, 16.71], [0.25, 2.05, 16.71], [3.3, 10.93, 17.01], [4.08, 14.36, 17.69], [4.08, 7.5, 17.69], [1.4, 7.5, 17.74], [1.4, 14.36, 17.74], [0.63, 10.93, 18.42], [2.92, 2.05, 18.71], [2.92, 5.24, 18.71], [2.5, 10.93, 18.72], [0.02, 1.56, 18.96], [0.02, 5.73, 18.96], [2.75, 0.0, 19.11], [2.75, 7.29, 19.11], [0.02, 13.01, 19.25], [0.02, 8.85, 19.25], [2.5, 3.64, 19.5], [2.92, 12.52, 19.5], [2.92, 9.34, 19.5], [0.63, 3.64, 19.79], [1.41, 7.07, 20.49], [1.41, 0.21, 20.49], [4.07, 0.21, 20.57], [4.07, 7.07, 20.57], [3.3, 3.64, 21.21], [0.22, 9.33, 21.54], [0.22, 12.53, 21.54], [5.16, 3.64, 21.46], [2.69, 8.82, 21.72], [2.7, 13.04, 21.73], [0.1, 7.27, 21.9], [0.1, 0.02, 21.9], [2.7, 5.71, 22.02], [2.7, 1.57, 22.02], [5.13, 10.93, 22.25], [0.24, 5.21, 22.29], [0.24, 2.08, 22.29], [3.25, 10.93, 22.62], [4.14, 14.35, 23.33], [4.14, 7.51, 23.34], [1.46, 7.43, 23.32], [1.47, 14.43, 23.32], [0.53, 10.93, 23.97], [2.97, 2.09, 24.25], [2.97, 5.2, 24.26], [2.38, 10.93, 24.27], [0.12, 1.74, 24.48], [0.1, 5.55, 24.48], [2.82, 0.14, 24.74], [2.81, 7.16, 24.74], [0.05, 13.06, 24.71], [0.05, 8.8, 24.72], [3.0, 3.64, 25.3], [2.63, 12.51, 25.13], [2.64, 9.34, 25.13], [1.14, 3.64, 25.88], [1.28, 7.07, 26.01], [1.28, 0.21, 26.01], [2.09, 9.11, 37.83], [4.75, 10.94, 37.89], [4.76, 9.11, 35.25], [2.09, 10.94, 35.27], [2.08, 9.11, 32.64], [4.76, 10.93, 32.64], [4.78, 9.08, 29.97], [2.12, 10.94, 29.92], [2.23, 8.98, 27.24], [5.07, 10.93, 27.53], [2.09, 12.76, 37.83], [4.75, 0.01, 37.89], [4.76, 12.76, 35.25], [2.09, 0.01, 35.27], [2.08, 12.76, 32.64], [4.76, 0.0, 32.64], [4.78, 12.78, 29.97], [2.04, 0.01, 30.02], [2.23, 12.87, 27.24], [4.39, 0.29, 27.48], [2.09, 1.82, 37.83], [4.75, 3.65, 37.89], [4.76, 1.82, 35.25], [2.09, 3.65, 35.27], [2.08, 1.82, 32.64], [4.76, 3.65, 32.64], [4.73, 1.83, 30.09], [2.07, 3.65, 30.11], [1.77, 1.86, 27.38], [4.32, 3.65, 27.63], [2.09, 5.47, 37.83], [4.75, 7.29, 37.89], [4.76, 5.47, 35.25], [2.09, 7.3, 35.27], [2.08, 5.47, 32.64], [4.76, 7.29, 32.64], [4.73, 5.45, 30.09], [2.04, 7.29, 30.02], [1.78, 5.42, 27.38], [4.39, 7.01, 27.49]], "relaxed_positions_A": [[1.13, 7.36, 6.91], [1.13, 14.51, 6.91], [0.63, 10.93, 7.31], [3.07, 2.04, 7.54], [3.06, 5.25, 7.54], [2.34, 10.93, 7.73], [5.34, 1.58, 7.84], [5.33, 5.7, 7.84], [2.55, 0.2, 8.02], [2.55, 7.09, 8.02], [5.32, 12.91, 8.03], [5.32, 8.95, 8.03], [2.59, 3.65, 8.27], [3.02, 12.51, 8.23], [3.02, 9.34, 8.23], [0.71, 3.65, 8.62], [1.47, 6.97, 9.55], [1.47, 0.32, 9.55], [4.1, 0.16, 9.23], [4.1, 7.12, 9.23], [3.33, 3.64, 10.01], [0.27, 9.34, 10.34], [0.26, 12.52, 10.34], [5.2, 3.64, 10.33], [2.7, 8.83, 10.54], [2.71, 13.03, 10.54], [0.07, 7.3, 10.75], [0.07, 14.56, 10.75], [2.73, 5.68, 10.94], [2.73, 1.61, 10.94], [5.19, 10.93, 11.13], [0.16, 5.22, 11.16], [0.16, 2.06, 11.16], [3.31, 10.93, 11.43], [4.08, 14.36, 12.12], [4.08, 7.5, 12.12], [1.4, 7.5, 12.17], [1.4, 14.36, 12.17], [0.63, 10.93, 12.85], [2.92, 2.05, 13.14], [2.92, 5.24, 13.14], [2.5, 10.93, 13.15], [0.02, 1.56, 13.39], [0.02, 5.73, 13.39], [2.75, 0.0, 13.54], [2.75, 7.29, 13.54], [0.02, 13.01, 13.68], [0.02, 8.85, 13.68], [2.5, 3.64, 13.93], [2.92, 12.52, 13.93], [2.92, 9.34, 13.93], [0.63, 3.64, 14.22], [1.4, 7.07, 14.9], [1.4, 0.21, 14.9], [4.08, 0.21, 14.96], [4.08, 7.07, 14.96], [3.3, 3.64, 15.63], [0.25, 9.34, 15.93], [0.25, 12.52, 15.93], [5.18, 3.64, 15.93], [2.69, 8.85, 16.17], [2.69, 13.01, 16.17], [0.08, 7.29, 16.32], [0.08, 0.0, 16.32], [2.69, 5.73, 16.47], [2.69, 1.56, 16.47], [5.18, 10.93, 16.71], [0.25, 5.24, 16.71], [0.25, 2.05, 16.71], [3.3, 10.93, 17.01], [4.08, 14.36, 17.69], [4.08, 7.5, 17.69], [1.4, 7.5, 17.74], [1.4, 14.36, 17.74], [0.63, 10.93, 18.42], [2.92, 2.05, 18.71], [2.92, 5.24, 18.71], [2.5, 10.93, 18.72], [0.02, 1.56, 18.96], [0.02, 5.73, 18.96], [2.75, 0.0, 19.11], [2.75, 7.29, 19.11], [0.02, 13.01, 19.25], [0.02, 8.85, 19.25], [2.5, 3.64, 19.5], [2.92, 12.52, 19.5], [2.92, 9.34, 19.5], [0.63, 3.64, 19.79], [1.41, 7.07, 20.47], [1.41, 0.22, 20.47], [4.08, 0.21, 20.52], [4.08, 7.08, 20.52], [3.29, 3.64, 21.2], [0.23, 9.34, 21.48], [0.23, 12.52, 21.48], [5.16, 3.64, 21.48], [2.69, 8.84, 21.74], [2.69, 13.03, 21.74], [0.09, 7.28, 21.89], [0.09, 0.01, 21.89], [2.7, 5.73, 22.03], [2.71, 1.56, 22.03], [5.15, 10.93, 22.23], [0.19, 5.23, 22.27], [0.19, 2.06, 22.27], [3.28, 10.93, 22.59], [4.1, 14.37, 23.27], [4.1, 7.49, 23.27], [1.43, 7.51, 23.3], [1.43, 14.36, 23.3], [0.58, 10.93, 23.93], [2.61, 2.06, 24.25], [2.61, 5.23, 24.25], [2.43, 10.93, 24.27], [0.26, 1.73, 24.49], [0.25, 5.57, 24.49], [2.83, 0.14, 24.72], [2.83, 7.15, 24.72], [-0.03, 13.03, 24.73], [-0.04, 8.83, 24.74], [3.23, 3.64, 25.14], [2.81, 12.5, 25.11], [2.82, 9.37, 25.11], [1.52, 3.64, 26.18], [1.34, 7.19, 26.02], [1.34, 0.11, 26.03], [2.06, 9.11, 37.84], [4.73, 10.94, 37.9], [4.73, 9.11, 35.26], [2.06, 10.94, 35.28], [2.06, 9.11, 32.65], [4.73, 10.93, 32.65], [4.8, 9.08, 29.98], [2.1, 10.93, 29.86], [2.21, 9.0, 27.22], [5.06, 10.93, 27.52], [2.06, 12.75, 37.84], [4.73, 0.0, 37.9], [4.73, 12.75, 35.26], [2.06, 0.01, 35.28], [2.06, 12.75, 32.65], [4.73, 0.0, 32.65], [4.8, 12.78, 29.98], [2.07, -0.03, 30.05], [2.21, 12.86, 27.22], [4.45, 0.21, 27.53], [2.06, 1.82, 37.84], [4.73, 3.65, 37.9], [4.73, 1.82, 35.26], [2.06, 3.65, 35.28], [2.06, 1.82, 32.65], [4.73, 3.64, 32.65], [4.73, 1.83, 30.1], [2.0, 3.65, 30.08], [1.88, 1.83, 27.4], [4.48, 3.64, 27.69], [2.06, 5.47, 37.84], [4.73, 7.29, 37.9], [4.73, 5.47, 35.26], [2.06, 7.29, 35.28], [2.06, 5.47, 32.65], [4.73, 7.29, 32.65], [4.73, 5.46, 30.1], [2.07, 7.32, 30.04], [1.88, 5.45, 27.39], [4.45, 7.07, 27.53]], "largest_force_eV_per_A": 0.042}, "notes_on_the_results": {"warnings": ["Ca₂Ga₂O₅'s bare levels, and so the dipole, are those of its partly filled plane, and may be far from a real surface's. So may the line-up, where the crystals hardly bond.", "The joined cell has rearranged, moving an atom of O in Ca₂Ga₂O₅ by 1.2 Å, and another search could end elsewhere."]}, "run_times": ["structure search with the learned potential PET-MAD and D3 (166 atoms): 456 s on 16 vCPUs (Intel Xeon).", "r²SCAN+rVV10 potentials and edges of a bulk crystal in our DFT code (18 atoms): 12 s on 16 vCPUs (AMD EPYC).", "HSE06 band edges of a bulk crystal in our DFT code (18 atoms): 12 s on 60 vCPUs (AMD EPYC).", "r²SCAN+rVV10 relaxation of a slab in our DFT code, 7 runs (40 to 166 atoms): 128 to 2,324 s each on 16 vCPUs (AMD EPYC, Intel Xeon).", "r²SCAN+rVV10 single point of a slab in our DFT code, 7 runs (40 to 166 atoms): 30 to 1,373 s each on 16 vCPUs (AMD EPYC, Intel Xeon)."]}